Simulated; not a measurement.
{"subject": "Diffusion of Ti along the (11-23)[1-100] symmetric tilt boundary of Ru (hcp)", "series": ["Solutes and the host's own atoms diffusing along the (11-23)[1-100] symmetric tilt boundary of Ru (hcp), in which the moving element changes", "Diffusion of Ti along grain boundaries of Ru (hcp), in which the boundary changes", "Diffusion of Ti along the (11-23)[1-100] symmetric tilt boundary of metals, in which the host changes"], "method": "Plane-wave PAW r²SCAN, at a cutoff of 450 eV, with no spin–orbit coupling, zero-point energy, tunnelling or entropy. The periodic cell has 156 sites and one defect, 9.2 Å from its images. Its size is fixed, as are the atoms at its second boundary, 13.0 Å away. The perfect crystal's cell has 96 sites, and meshes that are about as dense. A learned potential proposed the defect's forms and the hops between them, some of several atoms at once, within about 4.5 Å of the boundary. An optimiser of ours then relaxed on r²SCAN's forces the forms that might be lowest, and the forms and saddles of the lowest routes, aiming at 0.03 eV/Å, on 4 k-points and with a Gaussian smearing of 0.25 eV. Those runs had no spin. It passed by those of the host's hops that the potential, corrected by the case's DFT results, put about 0.3 eV or more under their route's top. Hops in which atoms pass from site to site in a ring round the cell were left out. Each relaxed hop was traced from end to end, in steps that move no atom by more than about 1 Å, so a short one may have no points but its ends and its top. No frequencies were calculated. Each energy is a single point on 25 k-points, with a search for lower electronic states, extrapolated from a smearing of 0.15 eV. There the program solves a few k-points and interpolates to the rest, and the search's trials take a coarser mesh. The other methods are such single points on r²SCAN's deciding structures, on 25 k-points, scaled to their own volume of Ru: PBEsol (360 eV, lengths × 0.9954) and RPBE (360 eV, lengths × 1.0116). Lengths, charges and moments are r²SCAN's. A route is a chain of hops that carries Ti on without end, at least partly along the named direction, and its migration barrier is its highest point over that defect's lowest form. A guest and its vacancy or extra atom travel together, within about half the cell's width, so routes on which they part are left out. Each activation energy counts from the lowest state in its own cell, so where the boundary binds the mover it can have a higher one than the crystal and still carry more. An activation energy adds the cost of forming that defect from the lowest state of Ti in the same cell, with the host's atoms taken from or given to the perfect crystal.", "known_errors": "In random cases without a gap, a second search, twice as hard and on another potential, changed the easiest direction's value by 0.03 eV on average (2% of the mean value), and by over 0.1 eV in 4 of 32, and the other direction's by 0.02 eV on average (1% of the mean value), and by over 0.1 eV in 3 of 32. In tests, mostly of metals' grain boundaries, a new search in a cell of about twice the area changed the easiest direction's value by 0.15 eV on average (8% of the mean value), and by over 0.1 eV in 7 of 12, and the other direction's by 0.13 eV on average (6% of the mean value), and by over 0.1 eV in 3 of 11. One ordered boundary or interface at 0 K isn't a real one, which is more disordered and has many routes.", "lab_check": "This sort missed its lab check, of activation energies in metals. Differences between guests in one metal were off by 0.41 eV, or 148% of their measured size. Differences between metals' self-diffusion were off by 0.50 eV, or 54% of their measured size. Most guests' measurements are of the triple product, which includes segregation, and were compared with the route's top over the guest in the perfect crystal. The median of three of our higher-energy boundaries stood for a polycrystal. Each was taken in its easiest direction, though a real polycrystal needs the harder ones too.", "clean_boundary": {"method": "r²SCAN", "crystal": "hcp", "disorientation_deg": 87.18, "energy_J_m2": 1.886, "excess_volume_A": 0.29, "work_of_separation_J_m2": 5.13, "roomiest_hole_radius_A": 2.09, "roomiest_hole_radius_in_the_bulk_A": 1.89, "repeat_in_coincidence_cells": 1, "found_by": "A search of 1,621 trials on interatomic potentials, ranked by the learned PET-MAD, varied the grains' slide, the boundary's number of atoms and its repeat, at the crystal's composition. r²SCAN relaxed the lowest candidates, and this is the lowest of those that ended soundly, or the simplest that ties with it."}, "doubts": ["Some of these results are doubtful; see the notes after them."], "in_the_perfect_crystal": [{"defect": "Ti on a site", "searched": {"PET-MAD": {"starts": 5, "forms": 1}, "r²SCAN": {"forms": 1}}, "forms": [{"form": "A", "Ti": {"neighbours_A": {"Ru": [2.66, 2.66, 2.66, 2.66, 2.66, 2.66, 2.72, 2.73, 2.73, 2.73, 2.73, 2.73]}, "next_atom_beyond_those_A": 3.77, "Voronoi_volume_A3": 13.8, "from_the_nearest_Ru_site_A": 0.0, "Bader_charge_e": 1.45}, "over_the_lowest_form_eV": {"r²SCAN": 0.0}}], "lowest_form_over_the_lowest_state_of_Ti_here_eV": {"r²SCAN": 0.0, "PBEsol": 0.0, "RPBE": 0.0}}, {"defect": "Ti in place of Ru, with one Ru vacancy", "searched": {"PET-MAD": {"starts": 40, "forms": 15, "paths": 51}, "r²SCAN": {"forms": 9, "paths": 2, "further_tops_looked_at": 6}}, "forms": [{"form": "A", "Ti": {"neighbours_A": {"Ru": [2.61, 2.61, 2.65, 2.65, 2.72, 2.72, 2.72, 2.75, 2.75, 2.78, 2.78]}, "next_atom_beyond_those_A": 3.67, "Voronoi_volume_A3": 15.2, "from_the_nearest_Ru_site_A": 0.13, "Bader_charge_e": 1.45}, "emptiest_Ru_site_before_it_was_emptied": {"neighbours_A": {"Ru": [2.64, 2.64, 2.64, 2.64, 2.64, 2.64, 2.7, 2.7, 2.7, 2.7, 2.7, 2.7]}, "next_atom_beyond_those_A": 3.78, "Voronoi_volume_A3": 13.5}, "nearest_atom_to_that_site_now_A": 2.51, "Ti_to_that_A": 2.51, "over_the_lowest_form_eV": {"r²SCAN": 0.0}}, {"form": "B", "Ti": {"neighbours_A": {"Ru": [2.62, 2.62, 2.65, 2.67, 2.67, 2.7, 2.71, 2.71, 2.76, 2.8, 2.87]}, "next_atom_beyond_those_A": 3.66, "Voronoi_volume_A3": 15.2, "from_the_nearest_Ru_site_A": 0.13, "Bader_charge_e": 1.44}, "emptiest_Ru_site_before_it_was_emptied": {"neighbours_A": {"Ru": [2.64, 2.64, 2.64, 2.64, 2.64, 2.64, 2.7, 2.7, 2.7, 2.7, 2.7, 2.7]}, "next_atom_beyond_those_A": 3.78, "Voronoi_volume_A3": 13.5}, "nearest_atom_to_that_site_now_A": 2.58, "Ti_to_that_A": 2.58, "over_the_lowest_form_eV": {"r²SCAN": 0.07}}, {"form": "C", "Ti": {"neighbours_A": {"Ru": [2.66, 2.66, 2.66, 2.66, 2.67, 2.67, 2.72, 2.72, 2.72, 2.72, 2.72, 2.73]}, "next_atom_beyond_those_A": 3.77, "Voronoi_volume_A3": 13.8, "from_the_nearest_Ru_site_A": 0.0, "Bader_charge_e": 1.46}, "emptiest_Ru_site_before_it_was_emptied": {"neighbours_A": {"Ru": [2.64, 2.64, 2.64, 2.64, 2.64, 2.64, 2.7, 2.7, 2.7, 2.7, 2.7, 2.7]}, "next_atom_beyond_those_A": 3.78, "Voronoi_volume_A3": 13.5}, "nearest_atom_to_that_site_now_A": 2.6, "Ti_to_that_A": 6.58, "over_the_lowest_form_eV": {"r²SCAN": 0.07}}, {"form": "D", "Ti": {"neighbours_A": {"Ru": [2.66, 2.66, 2.66, 2.66, 2.66, 2.66, 2.71, 2.71, 2.72, 2.72, 2.74, 2.74]}, "next_atom_beyond_those_A": 3.77, "Voronoi_volume_A3": 13.8, "from_the_nearest_Ru_site_A": 0.01, "Bader_charge_e": 1.45}, "emptiest_Ru_site_before_it_was_emptied": {"neighbours_A": {"Ru": [2.64, 2.64, 2.64, 2.64, 2.64, 2.64, 2.7, 2.7, 2.7, 2.7, 2.7, 2.7]}, "next_atom_beyond_those_A": 3.78, "Voronoi_volume_A3": 13.5}, "nearest_atom_to_that_site_now_A": 2.61, "Ti_to_that_A": 4.69, "over_the_lowest_form_eV": {"r²SCAN": 0.08}}], "lowest_form_over_the_lowest_state_of_Ti_here_eV": {"r²SCAN": 2.77, "PBEsol": 2.97, "RPBE": 2.6}, "main_hops": [{"hop": 1, "between_forms": ["A", "A"], "atoms_that_move_A": [["Ti", 2.38]], "Ti_at_the_top": {"neighbours_A": {"Ru": [2.43, 2.44, 2.44, 2.44]}, "next_atom_beyond_those_A": 2.99, "Voronoi_volume_A3": 17.2, "Bader_charge_e": 1.43}, "top_over_its_two_ends_eV": {"r²SCAN": [0.69, 0.69]}, "top_over_the_lowest_form_eV": {"r²SCAN": 0.69}}, {"hop": 2, "between_forms": ["A", "B"], "atoms_that_move_A": [["Ru", 2.65]], "Ru_at_the_top": {"neighbours_A": {"Ti": [2.38], "Ru": [2.44, 2.48, 2.5]}, "next_atom_beyond_those_A": 2.92, "Voronoi_volume_A3": 17.2, "Bader_charge_e": -0.14}, "top_over_its_two_ends_eV": {"r²SCAN": [2.29, 2.22]}, "top_over_the_lowest_form_eV": {"r²SCAN": 2.29}}], "lowest_route_in_any_direction": {"hops_in_a_repeat": 6, "repeat_A": 4.26, "highest_hop": 2, "migration_barrier_eV": {"r²SCAN": 2.29, "PBEsol": 2.35, "RPBE": 2.13}}}, {"defect": "Ti as an interstitial, or on a site beside an interstitial Ru atom", "not_calculated": "The learned potential put this defect's forms, and any routes that it found, over 1 eV above another's."}], "at_the_boundary": [{"defect": "Ti on a site", "searched": {"PET-MAD": {"starts": 25, "forms": 9}, "r²SCAN": {"forms": 3}}, "forms": [{"form": "A", "Ti": {"height_A": 0.0, "neighbours_A": {"Ru": [2.66, 2.66, 2.68, 2.69, 2.74, 2.75, 2.83, 2.84, 2.91, 2.92, 2.92, 2.92]}, "next_atom_beyond_those_A": 3.52, "Voronoi_volume_A3": 15.7, "from_the_nearest_Ru_site_A": 0.14, "Bader_charge_e": 1.47}, "over_the_lowest_form_eV": {"r²SCAN": 0.0}}], "lowest_form_over_the_lowest_state_of_Ti_here_eV": {"r²SCAN": 0.0, "PBEsol": 0.0, "RPBE": 0.0}}, {"defect": "Ti in place of Ru, with one Ru vacancy", "searched": {"PET-MAD": {"starts": 292, "forms": 285, "paths": 899}, "r²SCAN": {"forms": 25, "paths": 25, "further_tops_looked_at": 25}}, "forms": [{"form": "A", "Ti": {"height_A": 0.01, "neighbours_A": {"Ru": [2.55, 2.55]}, "next_atom_beyond_those_A": 2.83, "Voronoi_volume_A3": 18.6, "from_the_nearest_Ru_site_A": 1.21, "Bader_charge_e": 1.49}, "emptiest_Ru_site_before_it_was_emptied": {"height_A": 1.21, "neighbours_A": {"Ru": [2.43, 2.57, 2.57, 2.61, 2.62, 2.67, 2.68, 2.68, 2.73, 2.92, 3.23]}, "next_atom_beyond_those_A": 3.66, "Voronoi_volume_A3": 14.2}, "nearest_atom_to_that_site_now_A": 1.24, "Ti_to_that_A": 1.24, "over_the_lowest_form_eV": {"r²SCAN": 0.0}}, {"form": "B", "Ti": {"height_A": 0.57, "neighbours_A": {"Ru": [2.47, 2.51, 2.55, 2.62, 2.74, 2.75, 2.75, 2.79, 2.93, 3.0, 3.18, 3.19]}, "next_atom_beyond_those_A": 3.55, "Voronoi_volume_A3": 15.0, "from_the_nearest_Ru_site_A": 0.04, "Bader_charge_e": 1.43}, "emptiest_Ru_site_before_it_was_emptied": {"height_A": 0.58, "neighbours_A": {"Ru": [2.49, 2.52, 2.54, 2.63, 2.68, 2.68, 2.74, 2.74, 2.78, 2.94, 3.2, 3.23]}, "next_atom_beyond_those_A": 3.66, "Voronoi_volume_A3": 14.6}, "nearest_atom_to_that_site_now_A": 2.32, "Ti_to_that_A": 5.96, "over_the_lowest_form_eV": {"r²SCAN": 0.16}}, {"form": "C", "Ti": {"height_A": 0.55, "neighbours_A": {"Ru": [2.45, 2.51, 2.54, 2.55, 2.71, 2.75, 2.82, 2.93, 3.02, 3.1]}, "next_atom_beyond_those_A": 3.16, "Voronoi_volume_A3": 15.6, "from_the_nearest_Ru_site_A": 0.1, "Bader_charge_e": 1.39}, "emptiest_Ru_site_before_it_was_emptied": {"height_A": 0.58, "neighbours_A": {"Ru": [2.49, 2.52, 2.54, 2.63, 2.68, 2.68, 2.74, 2.74, 2.78, 2.94, 3.2, 3.23]}, "next_atom_beyond_those_A": 3.66, "Voronoi_volume_A3": 14.6}, "nearest_atom_to_that_site_now_A": 2.32, "Ti_to_that_A": 2.65, "over_the_lowest_form_eV": {"r²SCAN": 0.22}}, {"form": "D", "Ti": {"height_A": 1.53, "neighbours_A": {"Ru": [2.48, 2.64, 2.67, 2.68, 2.69, 2.71, 2.73, 2.74, 2.75, 2.76, 2.99]}, "next_atom_beyond_those_A": 3.62, "Voronoi_volume_A3": 14.7, "from_the_nearest_Ru_site_A": 0.19, "Bader_charge_e": 1.44}, "emptiest_Ru_site_before_it_was_emptied": {"height_A": 0.58, "neighbours_A": {"Ru": [2.49, 2.52, 2.54, 2.63, 2.68, 2.68, 2.74, 2.74, 2.78, 2.94, 3.2, 3.23]}, "next_atom_beyond_those_A": 3.66, "Voronoi_volume_A3": 14.6}, "nearest_atom_to_that_site_now_A": 2.3, "Ti_to_that_A": 4.91, "over_the_lowest_form_eV": {"r²SCAN": 0.4}}, {"form": "E", "Ti": {"height_A": 1.16, "neighbours_A": {"Ru": [2.39, 2.57, 2.61, 2.64, 2.67, 2.69, 2.71, 2.73, 2.79, 2.86]}, "next_atom_beyond_those_A": 3.64, "Voronoi_volume_A3": 14.7, "from_the_nearest_Ru_site_A": 0.12, "Bader_charge_e": 1.4}, "emptiest_Ru_site_before_it_was_emptied": {"height_A": 0.58, "neighbours_A": {"Ru": [2.49, 2.52, 2.54, 2.63, 2.68, 2.68, 2.74, 2.74, 2.78, 2.94, 3.2, 3.23]}, "next_atom_beyond_those_A": 3.66, "Voronoi_volume_A3": 14.6}, "nearest_atom_to_that_site_now_A": 2.34, "Ti_to_that_A": 3.26, "over_the_lowest_form_eV": {"r²SCAN": 0.61}}, {"form": "F", "Ti": {"height_A": 0.58, "neighbours_A": {"Ru": [2.47, 2.5, 2.53, 2.6, 2.72, 2.73, 2.77, 2.81, 2.97, 2.97]}, "next_atom_beyond_those_A": 3.2, "Voronoi_volume_A3": 15.0, "from_the_nearest_Ru_site_A": 0.03, "Bader_charge_e": 1.43}, "emptiest_Ru_site_before_it_was_emptied": {"height_A": 2.03, "neighbours_A": {"Ru": [2.52, 2.57, 2.64, 2.66, 2.68, 2.68, 2.7, 2.73, 2.75, 2.77, 2.8, 3.2]}, "next_atom_beyond_those_A": 3.7, "Voronoi_volume_A3": 14.2}, "nearest_atom_to_that_site_now_A": 2.07, "Ti_to_that_A": 5.26, "over_the_lowest_form_eV": {"r²SCAN": 0.63}}, {"form": "G", "Ti": {"height_A": 1.55, "neighbours_A": {"Ru": [2.48, 2.59, 2.64, 2.65, 2.66, 2.72, 2.73, 2.74, 2.74, 2.81, 2.9]}, "next_atom_beyond_those_A": 3.59, "Voronoi_volume_A3": 14.4, "from_the_nearest_Ru_site_A": 0.22, "Bader_charge_e": 1.44}, "emptiest_Ru_site_before_it_was_emptied": {"height_A": 1.21, "neighbours_A": {"Ru": [2.43, 2.57, 2.57, 2.61, 2.62, 2.67, 2.68, 2.68, 2.73, 2.92, 3.23]}, "next_atom_beyond_those_A": 3.66, "Voronoi_volume_A3": 14.2}, "nearest_atom_to_that_site_now_A": 2.21, "Ti_to_that_A": 5.06, "over_the_lowest_form_eV": {"r²SCAN": 0.64}}], "lowest_form_over_the_lowest_state_of_Ti_here_eV": {"r²SCAN": 1.55, "PBEsol": 1.63, "RPBE": 1.43}, "main_hops": [{"hop": 1, "between_forms": ["C", "C"], "atoms_that_move_A": [["Ti", 2.62]], "Ti_at_the_top": {"height_A": 0.0, "neighbours_A": {"Ru": [2.41, 2.41, 2.44, 2.44]}, "next_atom_beyond_those_A": 2.85, "Voronoi_volume_A3": 17.4, "Bader_charge_e": 1.37}, "top_over_its_two_ends_eV": {"r²SCAN": [0.65, 0.65]}, "top_over_the_lowest_form_eV": {"r²SCAN": 0.87}}, {"hop": 2, "between_forms": ["C", "one that isn't listed"], "atoms_that_move_A": [["Ru", 2.43]], "Ru_at_the_top": {"height_A": 0.87, "neighbours_A": {"Ti": [2.38], "Ru": [2.48, 2.53, 2.64, 2.67, 2.78, 3.03]}, "next_atom_beyond_those_A": 3.18, "Voronoi_volume_A3": 17.0, "Bader_charge_e": -0.17}, "top_over_the_lowest_form_eV": {"r²SCAN": 1.26}}, {"hop": 3, "between_forms": ["one that isn't listed", "one that isn't listed"], "atoms_that_move_A": [["Ru", 2.7]], "Ru_at_the_top": {"height_A": 1.23, "neighbours_A": {"Ru": [2.44, 2.46, 2.55, 2.6, 2.61, 2.68, 2.9]}, "next_atom_beyond_those_A": 3.16, "Voronoi_volume_A3": 16.3, "Bader_charge_e": 0.07}, "top_over_the_lowest_form_eV": {"r²SCAN": 1.27}}, {"hop": 4, "between_forms": ["B", "F"], "atoms_that_move_A": [["Ru", 2.0]], "Ru_at_the_top": {"height_A": 0.98, "neighbours_A": {"Ru": [2.47, 2.53, 2.59, 2.65, 2.75, 2.81, 3.0]}, "next_atom_beyond_those_A": 3.21, "Voronoi_volume_A3": 17.6, "Bader_charge_e": 0.06, "moment_muB": 0.5}, "top_over_its_two_ends_eV": {"r²SCAN": [1.17, 0.7]}, "top_over_the_lowest_form_eV": {"r²SCAN": 1.33}}, {"hop": 5, "between_forms": ["B", "one that isn't listed"], "atoms_that_move_A": [["Ru", 2.18]], "Ru_at_the_top": {"height_A": 0.83, "neighbours_A": {"Ru": [2.41, 2.42, 2.49, 2.52, 2.69, 2.82]}, "next_atom_beyond_those_A": 3.13, "Voronoi_volume_A3": 17.0, "Bader_charge_e": 0.04}, "top_over_the_lowest_form_eV": {"r²SCAN": 1.33}}, {"hop": 6, "between_forms": ["A", "E"], "atoms_that_move_A": [["Ru", 2.61], ["Ti", 1.15]], "Ti_at_the_top": {"height_A": 0.98, "neighbours_A": {"Ru": [2.34, 2.53, 2.57, 2.59, 2.71, 2.79, 2.85, 2.86, 2.9, 2.95]}, "next_atom_beyond_those_A": 3.45, "Voronoi_volume_A3": 15.2, "Bader_charge_e": 1.42}, "top_over_its_two_ends_eV": {"r²SCAN": [1.55, 0.94]}, "top_over_the_lowest_form_eV": {"r²SCAN": 1.55}}, {"hop": 7, "between_forms": ["one that isn't listed", "one that isn't listed"], "atoms_that_move_A": [["Ru", 2.67]], "Ru_at_the_top": {"height_A": 1.26, "neighbours_A": {"Ru": [2.43, 2.48, 2.53, 2.53, 2.6, 2.78, 2.92]}, "next_atom_beyond_those_A": 3.16, "Voronoi_volume_A3": 16.3, "Bader_charge_e": 0.07}, "top_over_the_lowest_form_eV": {"r²SCAN": 1.59}}, {"hop": 8, "between_forms": ["one that isn't listed", "one that isn't listed"], "atoms_that_move_A": [["Ru", 2.31]], "Ru_at_the_top": {"height_A": 1.01, "neighbours_A": {"Ru": [2.47, 2.51, 2.54, 2.68, 2.73, 2.77, 2.98, 3.04]}, "next_atom_beyond_those_A": 3.19, "Voronoi_volume_A3": 17.1, "Bader_charge_e": 0.04, "moment_muB": 0.49}, "top_over_the_lowest_form_eV": {"r²SCAN": 1.6}}, {"hop": 9, "between_forms": ["D", "G"], "atoms_that_move_A": [["Ru", 2.21]], "Ru_at_the_top": {"height_A": 0.83, "neighbours_A": {"Ru": [2.4, 2.41, 2.49, 2.53, 2.69, 2.8]}, "next_atom_beyond_those_A": 3.11, "Voronoi_volume_A3": 17.0, "Bader_charge_e": 0.05}, "top_over_its_two_ends_eV": {"r²SCAN": [1.22, 0.98]}, "top_over_the_lowest_form_eV": {"r²SCAN": 1.62}}], "lowest_route_along_[1-100]": {"hops_in_a_repeat": 16, "repeat_A": {"[1-100]": 4.68, "[11-2-2]": 0.0}, "highest_hop": 5, "migration_barrier_eV": {"r²SCAN": 1.33, "PBEsol": 1.44, "RPBE": 1.26}}, "lowest_route_along_[11-2-2]": {"hops_in_a_repeat": 25, "repeat_A": {"[1-100]": 2.34, "[11-2-2]": 5.88}, "highest_hop": 9, "migration_barrier_eV": {"r²SCAN": 1.62, "PBEsol": 1.76, "RPBE": 1.55}}}, {"defect": "Ti as an interstitial, or on a site beside an interstitial Ru atom", "searched": {"PET-MAD": {"starts": 171, "forms": 48, "paths": 1637}, "r²SCAN": {"forms": 17, "paths": 15, "further_tops_looked_at": 19}}, "forms": [{"form": "A", "Ti": {"height_A": 0.01, "neighbours_A": {"Ru": [2.69, 2.69, 2.7, 2.73, 2.78, 2.82, 2.84, 2.84, 2.88, 2.89, 2.92, 2.92, 3.27, 3.46]}, "next_atom_beyond_those_A": 3.89, "Voronoi_volume_A3": 15.8, "from_the_nearest_Ru_site_A": 0.24, "Bader_charge_e": 1.48}, "Ru_atom_farthest_off_a_site": {"height_A": 0.12, "neighbours_A": {"Ru": [2.33, 2.36, 2.5, 2.55, 2.56, 2.64, 2.66, 2.68]}, "next_atom_beyond_those_A": 2.95, "Voronoi_volume_A3": 13.6, "from_the_nearest_Ru_site_A": 1.33}, "Ti_to_that_A": 4.96, "host_atoms_well_off_their_sites": 3, "over_the_lowest_form_eV": {"r²SCAN": 0.0}}, {"form": "B", "Ti": {"height_A": 0.57, "neighbours_A": {"Ru": [2.49, 2.52, 2.56, 2.6, 2.71, 2.8, 2.81, 2.81, 2.89, 2.97]}, "next_atom_beyond_those_A": 3.2, "Voronoi_volume_A3": 15.1, "from_the_nearest_Ru_site_A": 0.02, "Bader_charge_e": 1.43}, "Ru_atom_farthest_off_a_site": {"height_A": 0.12, "neighbours_A": {"Ru": [2.34, 2.36, 2.5, 2.55, 2.55, 2.66, 2.68, 2.72]}, "next_atom_beyond_those_A": 2.94, "Voronoi_volume_A3": 13.7, "from_the_nearest_Ru_site_A": 1.32}, "Ti_to_that_A": 4.28, "host_atoms_well_off_their_sites": 3, "over_the_lowest_form_eV": {"r²SCAN": 0.18}}, {"form": "C", "Ti": {"height_A": 0.66, "neighbours_A": {"Ru": [2.44, 2.55, 2.58, 2.66, 2.67, 2.69, 2.71, 2.73, 2.78, 2.81]}, "next_atom_beyond_those_A": 3.26, "Voronoi_volume_A3": 14.6, "from_the_nearest_Ru_site_A": 0.19, "Bader_charge_e": 1.42}, "Ru_atom_farthest_off_a_site": {"height_A": 0.11, "neighbours_A": {"Ru": [2.34, 2.36, 2.5, 2.53, 2.55, 2.66, 2.66, 2.7]}, "next_atom_beyond_those_A": 2.95, "Voronoi_volume_A3": 13.7, "from_the_nearest_Ru_site_A": 1.31}, "Ti_to_that_A": 3.87, "host_atoms_well_off_their_sites": 3, "over_the_lowest_form_eV": {"r²SCAN": 0.34}}, {"form": "D", "Ti": {"height_A": 0.47, "neighbours_A": {"Ru": [2.37, 2.41, 2.41, 2.41, 2.6, 2.6, 2.77, 2.79, 2.88]}, "next_atom_beyond_those_A": 3.24, "Voronoi_volume_A3": 13.6, "from_the_nearest_Ru_site_A": 1.49, "Bader_charge_e": 1.32}, "host_atoms_well_off_their_sites": 2, "over_the_lowest_form_eV": {"r²SCAN": 0.45}}, {"form": "E", "Ti": {"height_A": 0.22, "neighbours_A": {"Ru": [2.42, 2.56, 2.57, 2.58, 2.61, 2.65, 2.74, 2.77, 2.78, 2.81, 3.17]}, "next_atom_beyond_those_A": 3.67, "Voronoi_volume_A3": 14.2, "from_the_nearest_Ru_site_A": 0.83, "Bader_charge_e": 1.4}, "Ru_atom_farthest_off_a_site": {"height_A": 0.09, "neighbours_A": {"Ru": [2.32, 2.36, 2.47, 2.56, 2.6, 2.62, 2.63, 2.72, 2.9]}, "next_atom_beyond_those_A": 3.25, "Voronoi_volume_A3": 13.5, "from_the_nearest_Ru_site_A": 1.42}, "Ti_to_that_A": 4.85, "host_atoms_well_off_their_sites": 2, "over_the_lowest_form_eV": {"r²SCAN": 0.46}}, {"form": "F", "Ti": {"height_A": 0.01, "neighbours_A": {"Ru": [2.35, 2.35, 2.4, 2.42, 2.42]}, "next_atom_beyond_those_A": 2.73, "Voronoi_volume_A3": 12.9, "from_the_nearest_Ru_site_A": 1.89, "Bader_charge_e": 1.29}, "over_the_lowest_form_eV": {"r²SCAN": 0.51}}], "lowest_form_over_the_lowest_state_of_Ti_here_eV": {"r²SCAN": 1.76, "PBEsol": 1.87, "RPBE": 1.63}, "main_hops": [{"hop": 1, "between_forms": ["B", "one that isn't listed"], "atoms_that_move_A": [["Ru", 1.79], ["Ru", 1.68], ["Ru", 1.24], ["Ru", 1.2], ["Ru", 1.08]], "Ru_at_the_top": {"height_A": 0.08, "neighbours_A": {"Ru": [2.36, 2.37, 2.45, 2.47, 2.5, 2.56, 2.56, 2.8]}, "next_atom_beyond_those_A": 3.1, "Voronoi_volume_A3": 13.1, "Bader_charge_e": -0.09}, "top_over_the_lowest_form_eV": {"r²SCAN": 0.86}}, {"hop": 2, "between_forms": ["F", "E"], "atoms_that_move_A": [["Ru", 1.61], ["Ru", 1.3], ["Ti", 1.23]], "Ti_at_the_top": {"height_A": 0.05, "neighbours_A": {"Ru": [2.37, 2.39, 2.42, 2.45, 2.49, 2.54, 2.71, 2.91]}, "next_atom_beyond_those_A": 3.11, "Voronoi_volume_A3": 13.3, "Bader_charge_e": 1.32}, "top_over_its_two_ends_eV": {"r²SCAN": [0.36, 0.41]}, "top_over_the_lowest_form_eV": {"r²SCAN": 0.87}}, {"hop": 3, "between_forms": ["one that isn't listed", "E"], "atoms_that_move_A": [["Ru", 1.66], ["Ru", 1.61], ["Ru", 1.18], ["Ru", 1.1], ["Ti", 0.9]], "Ti_at_the_top": {"height_A": 0.56, "neighbours_A": {"Ru": [2.52, 2.57, 2.59, 2.66, 2.68, 2.73, 2.76, 2.84, 2.85, 2.97]}, "next_atom_beyond_those_A": 3.27, "Voronoi_volume_A3": 15.4, "Bader_charge_e": 1.43}, "top_over_the_lowest_form_eV": {"r²SCAN": 0.88}}, {"hop": 4, "between_forms": ["B", "E"], "atoms_that_move_A": [["Ru", 1.57], ["Ru", 1.48], ["Ru", 1.21], ["Ru", 1.06], ["Ti", 0.81]], "Ti_at_the_top": {"height_A": 0.48, "neighbours_A": {"Ru": [2.46, 2.59, 2.6, 2.62, 2.76, 2.77, 2.78, 2.85, 2.94, 2.95, 3.14, 3.16, 3.2]}, "next_atom_beyond_those_A": 3.86, "Voronoi_volume_A3": 15.1, "Bader_charge_e": 1.43}, "top_over_its_two_ends_eV": {"r²SCAN": [0.71, 0.44]}, "top_over_the_lowest_form_eV": {"r²SCAN": 0.9}}, {"hop": 5, "between_forms": ["one that isn't listed", "one that isn't listed"], "atoms_that_move_A": [["Ru", 1.01], ["Ru", 1.01], ["Ru", 0.81]], "Ru_at_the_top": {"height_A": 0.69, "neighbours_A": {"Ru": [2.49, 2.55, 2.56, 2.61, 2.61, 2.72, 2.72, 2.75, 2.81, 3.02], "Ti": [3.04]}, "next_atom_beyond_those_A": 3.27, "Voronoi_volume_A3": 14.7, "Bader_charge_e": -0.04}, "top": "A saddle that converged only to 0.24 eV/Å.", "top_over_the_lowest_form_eV": {"r²SCAN": 0.93}}, {"hop": 6, "between_forms": ["D", "C"], "atoms_that_move_A": [["Ru", 1.89], ["Ru", 1.64], ["Ti", 1.47], ["Ru", 1.26], ["Ru", 0.91]], "Ti_at_the_top": {"height_A": 0.68, "neighbours_A": {"Ru": [2.51, 2.54, 2.55, 2.58, 2.63, 2.67, 2.74, 2.78, 2.82, 2.88, 2.94]}, "next_atom_beyond_those_A": 3.56, "Voronoi_volume_A3": 14.4, "Bader_charge_e": 1.42}, "top_over_its_two_ends_eV": {"r²SCAN": [0.49, 0.6]}, "top_over_the_lowest_form_eV": {"r²SCAN": 0.94}}], "lowest_route_along_[1-100]": {"highest_hop": 4, "migration_barrier_eV": {"r²SCAN": 0.9, "PBEsol": 0.88, "RPBE": 0.83}}, "lowest_route_along_[11-2-2]": {"highest_hop": 6, "migration_barrier_eV": {"r²SCAN": 0.94, "PBEsol": 0.95, "RPBE": 0.89}}}], "result": {"in the perfect crystal": {"carried_in_r²SCAN_by": "Ti in place of Ru, with one Ru vacancy", "activation_energy_eV": {"r²SCAN": 5.06, "PBEsol": 5.33, "RPBE": 4.73}}, "along [1-100]": {"carried_in_r²SCAN_by": "Ti as an interstitial, or on a site beside an interstitial Ru atom", "activation_energy_eV": {"r²SCAN": 2.66, "PBEsol": 2.75, "RPBE": 2.46}}, "along [11-2-2]": {"carried_in_r²SCAN_by": "Ti as an interstitial, or on a site beside an interstitial Ru atom", "activation_energy_eV": {"r²SCAN": 2.7, "PBEsol": 2.82, "RPBE": 2.52}}, "segregation_energy_eV_negative_if_bound": {"r²SCAN": -0.82, "PBEsol": -0.86, "RPBE": -0.78}, "easiest_top_over_the_lowest_state_in_the_perfect_crystal_eV": {"r²SCAN": 1.84, "PBEsol": 1.89, "RPBE": 1.67}, "easiest_direction_less_the_perfect_crystal_eV": {"r²SCAN": -2.4, "PBEsol": -2.57, "RPBE": -2.27}, "agreement": "The methods agree on the sign. In r²SCAN, PBEsol and RPBE the activation energy is lower along the boundary. They span 0.30 eV, or 12% of the largest.", "with_the_segregation_energy_counted": {"about": "That difference plus the segregation energy is the change in the activation energy of the flux of Ti, while it's dilute and in equilibrium with the perfect crystal. A strongly bound one soon fills its sites, and then gains less.", "easiest_direction_less_the_perfect_crystal_eV": {"r²SCAN": -3.22, "PBEsol": -3.44, "RPBE": -3.05}, "agreement": "The methods agree on the sign. In r²SCAN, PBEsol and RPBE that flux has a lower activation energy along the boundary. They span 0.39 eV, or 11% of the largest."}, "log10_rates": {"about": "The common logarithm of (kT/h) exp(−E/kT), per second, with that activation energy as E. The prefactor is assumed, and entropies and correlation are left out, so it may be off by a few powers of ten.", "at_100_C": {"easiest direction": {"r²SCAN": -23.0, "PBEsol": -24.3, "RPBE": -20.3, "spread": 4.0}, "perfect crystal": {"r²SCAN": -55.4, "PBEsol": -59.1, "RPBE": -51.0, "spread": 8.1}}, "at_400_C": {"easiest direction": {"r²SCAN": -6.8, "PBEsol": -7.4, "RPBE": -5.3, "spread": 2.1}, "perfect crystal": {"r²SCAN": -24.7, "PBEsol": -26.8, "RPBE": -22.3, "spread": 4.5}}}}, "structures": {"of": "Ti as an interstitial, or on a site beside an interstitial Ru atom, at the boundary, relaxed in r²SCAN", "cell_A": [[7.0255, -5.8839, 0.0], [7.0255, 5.8839, 0.0], [0.0, 0.0, 26.038]], "boundary_at_z_A": 13.02, "symbols": "Ru Ru Ru Ru Ru Ru Ru Ru Ru Ru Ru Ru Ru Ru Ru Ru Ru Ru Ru Ru Ru Ru Ru Ru Ru Ru Ru Ru Ru Ru Ru Ru Ru Ru Ru Ru Ru Ru Ru Ru Ru Ru Ru Ru Ru Ru Ru Ru Ru Ru Ru Ru Ru Ru Ru Ru Ru Ru Ru Ru Ru Ru Ru Ru Ru Ru Ru Ru Ru Ru Ru Ru Ru Ru Ru Ru Ru Ru Ru Ru Ru Ru Ru Ru Ru Ru Ru Ru Ru Ru Ru Ru Ru Ru Ru Ru Ru Ru Ru Ru Ru Ru Ru Ru Ru Ru Ru Ru Ru Ru Ru Ru Ru Ru Ru Ru Ru Ru Ru Ru Ru Ru Ru Ru Ru Ru Ru Ru Ru Ru Ru Ru Ru Ru Ru Ru Ru Ru Ru Ru Ru Ru Ru Ru Ru Ru Ru Ru Ru Ru Ru Ru Ru Ru Ru Ru Ti", "lowest_form_A": [[2.34, 2.72, 0.0], [1.21, 0.24, 0.58], [-0.11, 3.74, 1.21], [3.74, 1.25, 1.69], [0.95, 1.25, 24.35], [0.11, 3.74, 24.83], [3.48, 0.24, 25.46], [7.02, 2.72, 0.0], [5.89, 0.24, 0.58], [4.57, 3.74, 1.21], [8.42, 1.25, 1.69], [5.63, 1.25, 24.35], [4.79, 3.74, 24.83], [8.16, 0.24, 25.46], [11.71, 2.72, 0.0], [10.58, 0.24, 0.58], [9.26, 3.74, 1.21], [13.1, 1.25, 1.69], [10.31, 1.25, 24.35], [9.48, 3.74, 24.83], [12.84, 0.24, 25.46], [2.18, 4.59, 2.01], [1.38, 2.12, 2.54], [-0.17, 5.55, 3.06], [-0.95, 3.1, 3.57], [-0.15, 0.6, 4.06], [1.4, 4.01, 4.5], [2.18, 1.54, 5.0], [-0.93, 4.96, 5.49], [-0.14, 2.47, 5.98], [3.74, -0.01, 6.46], [2.19, 3.39, 6.95], [1.42, 0.92, 7.46], [-0.14, 4.34, 7.92], [3.75, 1.86, 8.42], [2.19, 5.23, 8.85], [1.41, 2.78, 9.39], [2.18, 0.32, 9.93], [-0.94, 3.74, 10.39], [-0.16, 1.27, 10.88], [1.39, 4.65, 11.29], [2.25, 2.22, 11.79], [1.24, -0.05, 12.59], [0.99, 5.52, 13.77], [2.4, 2.24, 14.3], [-1.5, 4.65, 14.62], [0.14, 1.26, 15.16], [0.87, 3.76, 15.66], [2.49, 0.33, 16.1], [3.26, 2.81, 16.69], [2.47, 5.26, 17.16], [0.94, 1.86, 17.62], [0.14, 4.34, 18.11], [3.26, 0.92, 18.58], [2.48, 3.39, 19.1], [0.93, 0.02, 19.58], [0.14, 2.48, 20.06], [0.93, 4.96, 20.54], [2.51, 1.54, 21.04], [-1.4, 4.01, 21.53], [0.15, 0.6, 21.99], [0.96, 3.1, 22.47], [0.17, 5.55, 22.98], [3.3, 2.13, 23.5], [2.51, 4.59, 24.03], [6.86, 4.6, 2.01], [6.06, 2.13, 2.54], [4.51, 5.55, 3.06], [3.73, 3.1, 3.57], [4.53, 0.6, 4.05], [6.08, 4.01, 4.5], [6.86, 1.55, 4.99], [3.75, 4.96, 5.49], [4.53, 2.48, 5.97], [8.43, -0.01, 6.45], [6.87, 3.42, 6.94], [6.1, 0.94, 7.43], [4.54, 4.33, 7.93], [8.42, 1.88, 8.36], [6.91, 5.26, 8.93], [6.11, 2.8, 9.37], [6.89, 0.32, 9.84], [3.77, 3.75, 10.41], [4.58, 1.27, 10.84], [6.1, 4.64, 11.37], [6.08, -0.29, 12.23], [3.58, 5.56, 12.34], [4.69, 3.08, 13.04], [5.77, 5.64, 13.66], [7.03, 2.16, 14.25], [3.28, 4.66, 14.72], [4.79, 1.34, 15.2], [5.59, 3.76, 15.64], [7.11, 0.32, 16.14], [7.93, 2.78, 16.68], [7.17, 5.26, 17.13], [5.61, 1.89, 17.65], [4.83, 4.34, 18.11], [7.95, 0.92, 18.6], [7.17, 3.41, 19.09], [5.62, 0.0, 19.57], [4.82, 2.47, 20.06], [5.62, 4.96, 20.55], [7.18, 1.54, 21.04], [3.28, 4.01, 21.54], [4.83, 0.61, 21.98], [5.64, 3.1, 22.47], [4.85, 5.55, 22.98], [7.99, 2.13, 23.5], [7.19, 4.59, 24.03], [11.54, 4.59, 2.01], [10.75, 2.13, 2.54], [9.2, 5.55, 3.06], [8.41, 3.1, 3.57], [9.22, 0.6, 4.05], [10.77, 4.01, 4.5], [11.55, 1.54, 5.0], [8.44, 4.96, 5.5], [9.22, 2.48, 5.97], [13.12, -0.0, 6.48], [11.57, 3.39, 6.94], [10.78, 0.92, 7.43], [9.22, 4.34, 7.95], [13.14, 1.86, 8.4], [11.58, 5.29, 8.84], [10.81, 2.8, 9.34], [11.61, 0.31, 9.88], [8.47, 3.73, 10.47], [9.28, 1.21, 10.63], [10.86, 4.68, 11.22], [9.18, 1.85, 12.9], [9.98, 3.97, 13.46], [6.91, 2.17, 11.77], [10.78, 6.36, 13.12], [11.78, 2.13, 14.27], [7.91, 4.61, 14.74], [9.47, 1.22, 15.31], [10.32, 3.71, 15.82], [11.83, 0.33, 16.16], [12.65, 2.79, 16.65], [11.86, 5.29, 17.14], [10.29, 1.86, 17.67], [9.49, 4.34, 18.15], [12.64, 0.93, 18.59], [11.86, 3.41, 19.09], [10.3, -0.01, 19.58], [9.51, 2.48, 20.07], [10.3, 4.95, 20.55], [11.87, 1.55, 21.04], [7.96, 4.01, 21.54], [9.52, 0.61, 21.99], [10.32, 3.1, 22.47], [9.54, 5.55, 22.98], [12.67, 2.13, 23.5], [11.88, 4.59, 24.03], [-2.46, 2.13, 11.76], [-0.04, 2.93, 13.01]], "top_of_the_easiest_route_A": [[2.34, 2.72, 0.0], [1.21, 0.24, 0.58], [-0.11, 3.74, 1.21], [3.74, 1.25, 1.69], [0.95, 1.25, 24.35], [0.11, 3.74, 24.83], [3.48, 0.24, 25.46], [7.02, 2.72, 0.0], [5.89, 0.24, 0.58], [4.57, 3.74, 1.21], [8.42, 1.25, 1.69], [5.63, 1.25, 24.35], [4.79, 3.74, 24.83], [8.16, 0.24, 25.46], [11.71, 2.72, 0.0], [10.58, 0.24, 0.58], [9.26, 3.74, 1.21], [13.1, 1.25, 1.69], [10.31, 1.25, 24.35], [9.48, 3.74, 24.83], [12.84, 0.24, 25.46], [2.17, 4.6, 2.01], [1.38, 2.13, 2.54], [-0.18, 5.56, 3.06], [-0.96, 3.11, 3.57], [-0.16, 0.63, 4.05], [1.39, 4.03, 4.5], [2.16, 1.56, 5.0], [-0.95, 4.98, 5.49], [-0.16, 2.5, 5.98], [3.74, 0.03, 6.48], [2.17, 3.43, 6.96], [1.4, 0.96, 7.45], [-0.17, 4.38, 7.93], [3.72, 1.92, 8.39], [2.17, 5.32, 8.89], [1.39, 2.84, 9.37], [2.19, 0.36, 9.92], [-0.96, 3.78, 10.35], [-0.16, 1.28, 10.78], [1.41, 4.71, 11.3], [2.29, 2.22, 11.79], [-0.24, 3.42, 12.76], [1.08, 5.59, 13.63], [2.54, 2.12, 14.29], [-1.39, 4.6, 14.7], [0.07, 1.18, 15.5], [0.94, 3.69, 15.59], [2.5, 0.28, 16.2], [3.3, 2.76, 16.68], [2.48, 5.22, 17.12], [0.98, 1.84, 17.71], [0.16, 4.3, 18.09], [3.3, 0.9, 18.6], [2.52, 3.4, 19.11], [0.96, -0.04, 19.59], [0.16, 2.45, 20.08], [0.95, 4.93, 20.54], [2.52, 1.53, 21.04], [-1.39, 4.0, 21.53], [0.16, 0.59, 21.99], [0.97, 3.09, 22.47], [0.18, 5.54, 22.98], [3.31, 2.12, 23.5], [2.51, 4.59, 24.03], [6.85, 4.6, 2.01], [6.06, 2.13, 2.54], [4.51, 5.56, 3.06], [3.72, 3.11, 3.57], [4.52, 0.62, 4.06], [6.07, 4.03, 4.51], [6.84, 1.56, 5.0], [3.73, 4.98, 5.49], [4.52, 2.5, 5.98], [8.41, 0.02, 6.46], [6.85, 3.42, 6.94], [6.07, 0.95, 7.46], [4.5, 4.37, 7.94], [8.41, 1.88, 8.4], [6.84, 5.32, 8.89], [6.07, 2.83, 9.38], [6.86, 0.39, 9.92], [3.7, 3.84, 10.4], [4.48, 1.35, 10.85], [5.95, 4.72, 11.3], [7.01, 2.33, 11.8], [3.62, 5.64, 12.36], [4.66, 3.04, 13.01], [5.71, 5.4, 13.81], [7.14, 2.1, 14.24], [3.31, 4.62, 14.71], [4.83, 1.2, 15.12], [5.62, 3.66, 15.63], [7.19, 0.27, 16.13], [7.98, 2.74, 16.66], [7.2, 5.19, 17.17], [5.64, 1.82, 17.62], [4.86, 4.29, 18.11], [7.97, 0.88, 18.59], [7.19, 3.35, 19.09], [5.64, -0.03, 19.57], [4.85, 2.45, 20.06], [5.64, 4.93, 20.55], [7.2, 1.52, 21.04], [3.3, 3.99, 21.53], [4.85, 0.59, 21.99], [5.65, 3.08, 22.47], [4.86, 5.54, 22.98], [7.99, 2.12, 23.5], [7.19, 4.58, 24.03], [11.54, 4.6, 2.01], [10.74, 2.14, 2.54], [9.19, 5.56, 3.06], [8.4, 3.11, 3.57], [9.21, 0.62, 4.05], [10.75, 4.03, 4.5], [11.53, 1.57, 5.0], [8.41, 4.98, 5.49], [9.2, 2.5, 5.96], [13.09, 0.01, 6.47], [11.54, 3.44, 6.95], [10.76, 0.96, 7.44], [9.2, 4.38, 7.88], [13.1, 1.93, 8.38], [11.54, 5.32, 8.93], [10.74, 2.83, 9.36], [11.54, 0.39, 9.87], [8.45, 3.74, 10.2], [9.21, 1.31, 10.93], [10.72, 4.65, 11.35], [9.49, 2.97, 13.13], [7.52, 7.08, 13.22], [8.28, 5.08, 12.2], [10.36, 5.52, 13.73], [11.89, 2.04, 14.24], [8.01, 4.58, 14.75], [9.55, 1.23, 15.14], [10.34, 3.69, 15.6], [11.83, 0.27, 16.18], [12.61, 2.79, 16.69], [11.86, 5.26, 17.15], [10.3, 1.83, 17.63], [9.54, 4.3, 18.1], [12.66, 0.89, 18.6], [11.87, 3.37, 19.1], [10.32, -0.03, 19.56], [9.53, 2.44, 20.06], [10.32, 4.93, 20.55], [11.88, 1.52, 21.04], [7.98, 3.99, 21.54], [9.53, 0.59, 21.98], [10.33, 3.09, 22.46], [9.54, 5.54, 22.98], [12.68, 2.12, 23.5], [11.88, 4.59, 24.03], [-2.43, 2.2, 11.75], [-1.24, 6.01, 12.54]]}, "notes_on_the_results": {"doubts": ["For Ti as an interstitial, or on a site beside an interstitial Ru atom, at the boundary: its highest hop along [11-2-2] moves 5 atoms at once, by 7.2 Å in all, in a cell only 9.2 Å wide, so its barrier may depend on that width."]}, "run_times": ["search for forms and paths on the learned potential PET-MAD, 28 runs (95 to 157 atoms): 2 to 3,744 s each on 8 vCPUs (AMD EPYC, Intel Xeon).", "search for forms and paths on the learned potential PET-MAD, 2 runs (155 to 157 atoms): 5,128 to 7,006 s each on 16 vCPUs (AMD EPYC).", "force constants on the learned potential PET-MAD, from which DFT's optimiser starts, 27 runs (155 to 157 atoms): 47 to 326 s each on 8 vCPUs (AMD EPYC, Intel Xeon).", "r²SCAN relaxations of forms, paths and saddles in the DFT code, 37 runs (155 to 157 atoms): 14 to 326 s each on one H100.", "r²SCAN single point, with a search for lower electronic states, in the DFT code, 30 runs (155 to 157 atoms): 45 to 99 s each on one H100.", "PBEsol stresses of the perfect crystal, for its lattice, in the DFT code (2 atoms): 13 s on 16 vCPUs (AMD EPYC).", "PBEsol single point, with a search for lower electronic states, in the DFT code, 12 runs (155 to 157 atoms): 27 to 43 s each on one H100.", "RPBE stresses of the perfect crystal, for its lattice, in the DFT code (2 atoms): 13 s on 16 vCPUs (AMD EPYC).", "RPBE single point, with a search for lower electronic states, in the DFT code, 11 runs (155 to 157 atoms): 27 to 33 s each on one H100.", "RPBE single point, with a search for lower electronic states, in the DFT code (156 atoms): 25 s on one H200.", "r²SCAN relaxations of forms, paths and saddles in the DFT code, 9 runs (95 to 96 atoms): 154 to 900 s each on 8 vCPUs (AMD EPYC).", "r²SCAN single point, with a search for lower electronic states, in the DFT code, 8 runs (95 to 96 atoms): 522 to 679 s each on 8 vCPUs (AMD EPYC).", "PBEsol single point, with a search for lower electronic states, in the DFT code, 4 runs (95 to 96 atoms): 238 to 292 s each on 8 vCPUs (AMD EPYC).", "RPBE single point, with a search for lower electronic states, in the DFT code, 4 runs (95 to 96 atoms): 251 to 328 s each on 8 vCPUs (AMD EPYC)."]}